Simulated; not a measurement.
{"series": "Competing phases: perovskite SrMO₃ with 6 Ca for Sr in 8 formula units, with its cations in a quasi-random order, stress-free", "what_changes": "M", "about": "These values are gathered from the members' own records, and the series may have further members that aren't given here. A pair of members is compared in the methods that have both. The methods disagree on it if two put it in opposite orders, each by more than any stated margin, and it's otherwise too close to tell if one is within that margin. Signs are counted likewise. A percentage is null where the mean size is within the margin. Agreement between methods doesn't show that they're right.", "quantities": [{"quantity": "its energy over the compounds into which it could split, in meV per formula unit", "methods_and_checks": ["DFT in VASP at 0 K, in small ordered cells, from structures that the learned potential PET-MAD proposed. Each functional has its own relaxations, but for HSE06, which is on the r²SCAN+rVV10 structures. For such cells it has no check against measurements. A doped cell is one arrangement in one shape of cell, either of which can decide the sign of a change."], "members": [{"member": "Hf", "note": "As the cell repeats, its remaining Sr atoms form endless rows of sites under 4 Å apart.", "r²SCAN+rVV10": 41.6, "LDA": 37.9, "HSE06": 38.7}, {"member": "Ti", "note": "As the cell repeats, its remaining Sr atoms form endless rows of sites under 4 Å apart. "}, {"member": "Zr", "note": "As the cell repeats, its remaining Sr atoms form endless rows of sites under 4 Å apart.", "r²SCAN+rVV10": 38.1, "PBEsol": 32.7, "LDA": 35.0, "HSE06": 34.7}]}]}